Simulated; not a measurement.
{"property": "migration barrier, by several methods", "host": "AlN", "host_structure": "wurtzite", "defect": "vacancy of Al", "charge": -3, "unpaired_electrons": 0, "definition": "One hop of an atom of Al into the fully charged vacancy, over the second shortest distance between two sites of that element (in r²SCAN's perfect crystal, 3.11 Å), counted from the lower of its two ends. It had one elastic band, and no other path or form was sought, so it needn't be the barrier to long-range diffusion. That charge needn't be the stable one. This hop runs at 90° to the c axis, which lies along z.", "in_every_method": "The structures are r²SCAN's, in fixed supercells on the host's r²SCAN lattice, and the other methods' values are at those. A method shares the doubts of those that it builds on. There is no zero-point, thermal or spin–orbit term, and the two functionals have no added dispersion term. The supercells have no spin polarisation. A charged cell has a uniform background, and no correction, which would nearly cancel in a barrier.", "check_against_measurements": "The measured barriers were in cubic halides, LiH, MgO and SrTiO₃, and all but one were under 1 eV, so they say little of other oxides, nitrides or higher charges, whose errors may be several times as large.", "methods": [{"method": "r²SCAN", "program": "dft", "how": "Plane-wave PAW DFT at 520 eV, in 300 sites. The structures were relaxed with Γ alone, and the value is from single points with one mean-value k-point.", "known_error": "It missed 18 measured barriers of vacancies in simple salts and oxides by 0.10 eV on average (at worst 0.34 too low).", "barrier_eV": 2.17, "energies_of_the_band's_images_as_relaxed_eV": [0.0, 0.68, 1.92, 2.18, 1.92, 0.68, 0.0]}, {"method": "HSE06", "program": "dft", "how": "r²SCAN's value, plus the change from r²SCAN to HSE06 in self-consistent single points, in 96 sites at 520 eV with 2×2×2 k-points.", "known_error": "It missed 18 measured barriers of vacancies in simple salts and oxides by 0.12 eV on average (at worst 0.38 too low).", "barrier_eV": 2.17}, {"method": "RPA+ on r²SCAN's orbitals", "program": "dft", "how": "r²SCAN's value, plus the change from r²SCAN to exact exchange with random-phase correlation and a local short-range correction, evaluated once on r²SCAN's orbitals. That is for the whole cell of 96 sites at 500 eV, without the cores' correlation, at the one k-point (½, ½, 0).", "known_error": "It missed 18 measured barriers of vacancies in simple salts and oxides by 0.09 eV on average (at worst 0.33 too low). Another k-point moved its change by up to 0.24 eV in a test with a small gap, and by 0.03 or less in four others.", "barrier_eV": 2.12, "each_run_with_its_scf": ["7.6 minutes on 32 vCPUs, with 17 GiB", "7.4 minutes on 32 vCPUs, with 17 GiB"]}, {"method": "RPA+ on HSE06's orbitals", "program": "dft", "how": "HSE06's value, plus the change from HSE06 to exact exchange with random-phase correlation and a local short-range correction, evaluated once on HSE06's orbitals. That is for the whole cell of 96 sites at 500 eV, without the cores' correlation, at the one k-point (½, ½, 0).", "known_error": "It missed 18 measured barriers of vacancies in simple salts and oxides by 0.09 eV on average (at worst 0.34 too low). Other k-points moved its change by up to 0.05 eV in five hops in Si and Ge.", "barrier_eV": 2.13, "each_run_with_its_scf": ["8.0 minutes on 32 vCPUs, with 24 GiB", "9.5 minutes on 32 vCPUs, with 24 GiB"]}, {"method": "CCSD(T) embedded in RPA+", "program": "dft", "how": "The value in RPA+ on HSE06's orbitals, plus the change when coupled cluster with singles, doubles and perturbative triples replaces it for 64 electrons on and around 14 Al and 8 N, in the same cell and at the same k-point. It keeps about 8 to 11 virtual natural orbitals for each occupied one, with an MP2 correction for more. The rest of the crystal stays in RPA+.", "known_error": "It missed 18 measured barriers of vacancies in simple salts and oxides by 0.09 eV on average (at worst 0.34 too low). A larger region or more virtual orbitals moved it by up to 0.03 eV in five simple closed-shell hops.", "barrier_eV": 2.14, "each_run_with_its_scf_and_rpa": ["35.3 minutes on 32 vCPUs, with 39 GiB", "38.3 minutes on 32 vCPUs, with 39 GiB"]}], "warnings_in_those_runs": {"correlation_precision": "With these settings, the correlated method runs partly below double precision."}, "structures": {"about": "r²SCAN's places in the smaller cell, in Å, of the atoms near the change, at the minimum and then at the saddle, where like atoms are paired by nearness. A star marks CCSD(T)'s region.", "unit_cell_ang": [[3.107, 0.0, 0.0], [-1.553, 2.69, 0.0], [0.0, 0.0, 4.978]], "supercell_ang": [[0.0, 0.0, 9.957], [0.0, 10.762, 0.0], [-9.32, 5.381, 0.0]], "atoms": ["Al* 0.00 0.00 0.00 → 1.52 0.42 0.30", "N* 1.34 -0.98 -0.65 → 1.52 -1.02 -0.69", "N* -0.05 1.82 -0.57 → 0.11 1.87 -0.52", "N* -0.05 0.02 1.92 → 0.10 0.06 1.95", "N* -1.62 -0.88 -0.56 → -1.77 -0.99 -0.62", "N* 3.07 2.01 -0.65 → 2.93 1.87 -0.52", "N* 3.07 0.02 2.23 → 2.94 0.06 1.95", "Al* 1.55 2.69 0.00 → 1.52 2.91 0.00", "Al* 1.54 -0.87 2.48 → 1.52 -0.92 2.60", "N* 1.51 2.72 1.92 → 1.52 2.76 1.92", "Al* 1.54 -0.87 -2.43 → 1.52 -0.90 -2.46", "Al* -0.03 1.81 2.49 → -0.02 1.81 2.50", "Al* 3.07 1.79 2.48 → 3.06 1.81 2.50", "Al* -1.57 -0.87 -2.45 → -1.58 -0.88 -2.41", "Al* 1.52 -2.64 0.00 → 1.52 -2.65 0.00", "Al* -0.03 1.81 -2.46 → -0.01 1.77 -2.39", "N* -0.05 0.03 -3.08 → -0.04 0.02 -3.09", "Al* -1.58 -0.88 2.50 → -1.50 -0.84 2.38", "Al* -1.58 -2.67 0.01 → -1.61 -2.66 -0.01", "Al* -3.14 0.02 0.03 → -3.13 -0.04 0.00", "Al* -1.59 2.71 0.01 → -1.53 2.63 0.01", "Al* 3.07 1.79 -2.43 → 3.04 1.77 -2.39"]}, "run_times": ["r²SCAN relaxation of the crystal, in the DFT code (4 atoms): 8 s on 16 vCPUs (AMD EPYC).", "r²SCAN relaxation, in the DFT code, 4 runs (95 to 299 atoms): 13 to 37 s each on 16 vCPUs (AMD EPYC).", "r²SCAN elastic band, in the DFT code, 2 runs (95 to 299 atoms): 45 to 161 s each on 32 vCPUs (AMD EPYC).", "r²SCAN single point, in the DFT code, 4 runs (95 to 299 atoms): 15 to 34 s each on 16 vCPUs (AMD EPYC).", "HSE06 single point, in the DFT code, 2 runs (95 atoms): 59 to 62 s each on 16 vCPUs (AMD EPYC).", "RPA+ single point on r²SCAN's orbitals, in the DFT code, 2 runs (95 atoms): 444 to 455 s each on 32 vCPUs (AMD EPYC).", "RPA+ single point on HSE06's orbitals, in the DFT code, 2 runs (95 atoms): 481 to 570 s each on 32 vCPUs (AMD EPYC).", "CCSD(T) within RPA+ single point on HSE06's orbitals, in the DFT code, 2 runs (95 atoms): 2,122 to 2,298 s each on 32 vCPUs (AMD EPYC)."]}